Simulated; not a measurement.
{"material": "Pmc2₁ AlGaN₂(100) [wurtzite (11-20)] on Pbca HfO₂(010)", "family": "junctions of semiconductors and insulators", "design": {"substrate": "HfO2 Pbca", "film": "AlGaN2", "fit": 1}, "method": "One abrupt interface between two stoichiometric slabs in vacuum, at 0 K, with the film strained to the substrate. Indices are on the axes of each space group's standard setting. Each crystal was relaxed beforehand in r²SCAN+rVV10 in VASP. The learned potential PET-MAD ranked its faces and endings, and with D3 chose the arrangement, and but for magnetic metals and some other magnets set the film's thinning and inner displacements and each slab's far face, which DFT holds as they are. r²SCAN+rVV10 in our DFT code (PAW, 480 eV, dipole correction) relaxed up to 6 Å on each side of the interface, and the same atoms of each slab alone, for up to three pairs of endings. The values are those of the pair with the highest work of separation less the cost of its two cuts, which is the potential's less what the bare slabs gain in DFT. Band edges are those of the unstrained bulk crystals in HSE06, plus any spin–orbit shift from r²SCAN in VASP, lined up by the atoms' potentials in each slab's middle, and followed to the interface along any field there.", "check_against_measurements": {"summary": "The valence offsets were compared with published measurements on 103 pairs, whatever face was measured, and the conduction offsets on 40, many of them derived from measured gaps. They were 0.91 and 0.93 eV off (root mean square). Half of the valence offsets were within 0.38 eV, but 19 missed by over 1 eV, and the worst by 3.9 eV. Sorted afterwards, those with a face that is said to be made neutral by a partly filled plane, or with a warning of a field, did no better than predicting no change, and those with a gap of over 6 eV were about 1.2 eV off. The work and the dipole are unchecked. About a fifth of the library was added after this comparison: most of its magnets, ordered alloys and semimetals, every crystal of over 24 atoms, and those with Pr, Nd or a noble gas.", "properties": {"valence offset": {"bar": "missed, with a mean error in a change of 0.92 eV, against a bar of 0.35 and 1.76 for predicting no change", "least_change_taken_as_resolved": "0.95 eV"}, "conduction offset": {"bar": "missed, with a mean error in a change of 0.70 eV, against a bar of 0.35 and 1.42 for predicting no change", "least_change_taken_as_resolved": "0.95 eV"}}}, "warnings": ["Under this face, AlGaN₂'s ordered cell has planes with unlike shares of Ga and Al, where a random alloy's are alike. So its bare levels and the values belong to this ordering and ending, and needn't be the alloy's.", "AlGaN₂ is a small ordered cell, which stands for a crystal whose mixed atoms are usually disordered. Its gap and band edges may differ from a random one's by a few tenths of an eV.", "Nothing tests how far the two crystals would react in time, or whether this interface could be grown. Other faces, endings or oxygen contents can give very different values."], "substrate": {"formula": "HfO2", "space_group": "Pbca", "lattice_lengths_A": [5.037, 9.968, 5.214], "face": "(010)", "cells_in_the_ending": 1, "outer_planes_before_relaxing": "O₂, Hf₂ at 0.9 Å, O₂ at 1.8 Å, O₂ at 2.3 Å", "on_the_relaxed_bare_face": "each element's outermost atom lies at a depth of 0.0 Å for O and 1.0 Å for Hf", "hse06_gap_eV": 6.01, "r2scan_rvv10_gap_without_spin_orbit_coupling_eV": 4.88, "spin_orbit_coupling_included": true, "bare_ionisation_energy_eV": 8.65, "bare_electron_affinity_eV": 2.64}, "film": {"formula": "AlGaN2", "space_group": "Pmc2_1", "lattice_lengths_A": [3.141, 5.435, 5.088], "face": "(100)", "cells_in_the_ending": 1, "outer_planes_before_relaxing": "Al₂N₂, Ga₂N₂ at 1.6 Å", "on_the_relaxed_bare_face": "each element's outermost atom lies at a depth of 0.0 Å for N, 0.2 Å for Al and 1.6 Å for Ga", "note": "The lattice lengths are the unstrained crystal's, and the bare levels the strained film's.", "hse06_gap_eV": 4.39, "r2scan_rvv10_gap_without_spin_orbit_coupling_eV": 3.55, "spin_orbit_coupling_included": true, "bare_ionisation_energy_eV": 6.61, "bare_electron_affinity_eV": 2.22}, "fit": "1 cell of AlGaN₂(100) on 1 of HfO₂(010), with [001] along [100], in 26.3 Å² and 96 atoms; the film is strained by −1.0% and −4.1% in the plane and +2.0% along its normal", "values": {"valence_offset_eV": 1.24, "conduction_offset_eV": -0.38, "work_of_separation_J_per_m2": 4.85, "shortest_distance_across_A": 1.76, "interface_dipole_eV": -0.8, "alignment": "straddling (type I), with the lower conduction edge in AlGaN₂ and the higher valence edge in AlGaN₂"}, "standard_errors": {}, "definitions": {"valence_offset_eV": "The film's valence edge less the substrate's.", "conduction_offset_eV": "The film's conduction edge less the substrate's.", "work_of_separation_J_per_m2": "The energy to part the interface into two relaxed slabs, with the film still strained.", "shortest_distance_across_A": "The shortest distance between an atom of the substrate and one of the film.", "interface_dipole_eV": "How far joining raises the film's levels against the substrate's, from where a common vacuum level puts them."}, "search": ["the learned potential PET-MAD, with D3's dispersion, relaxed 32 placings of 2 pairs of endings, and has a work of separation of 4.79 J/m² for this one", "HfO₂ ends, before relaxing and in one cell of its face, in O₂, Hf₂ at 0.9 Å, O₂ at 1.8 Å, O₂ at 2.3 Å", "AlGaN₂ ends, before relaxing and in one cell of its face, in Al₂N₂, Ga₂N₂ at 1.6 Å", "AlGaN₂'s indices are on its ordered cell's axes, and its (100) is the (11-20) face of its parent wurtzite"], "other_endings": ["in the same DFT with AlGaN₂ ending in Ga₂N₂, Al₂N₂ at 1.6 Å, which ranks 0.82 J/m² behind: valence offset +1.11 eV, conduction offset −0.51 eV, dipole −0.68 eV and work of separation 4.02 J/m², with a bare ionisation energy of 6.86 eV for AlGaN₂ and Ga–O nearest across (its joined cell's furthest atom, of O, moved 0.21 Å)"], "bonding": "shortest distance across 1.76 Å (Al–O, the film's atom first); contacts within 1.17 times their covalent radii and 0.7 Å of both atoms' shortest: Al–O 7.6 per nm² at 1.76 Å, N–Hf 7.6 per nm² at 2.17 Å", "structure": {"cell_A": [[5.037, 0.0, 0.0], [0.0, 5.214, 0.0], [0.0, 0.0, 51.2]], "symbols": "O O Hf Hf O O O O Hf Hf O O O O Hf Hf O O O O Hf Hf O O O O Hf Hf O O O O Hf Hf O O O O Hf Hf O O O O Hf Hf O O Ga Ga N N Al Al N N Ga Ga N N Al Al N N Ga Ga N N Al Al N N Ga Ga N N Al Al N N Ga Ga N N Al Al N N Ga Ga N N Al Al N N", "substrate_atoms": 48, "positions_from_the_learned_potential_A": [[4.57, 4.41, 6.66], [2.06, 3.42, 6.66], [3.69, 2.94, 7.66], [1.17, 4.88, 7.66], [2.49, 1.2, 8.47], [5.0, 1.41, 8.47], [2.56, 3.92, 9.08], [0.04, 3.9, 9.09], [1.27, 2.38, 9.92], [3.79, 0.23, 9.92], [0.63, 0.66, 10.86], [3.15, 1.95, 10.86], [3.17, 4.57, 11.68], [0.65, 3.25, 11.68], [3.81, 2.79, 12.62], [1.29, 5.03, 12.62], [5.02, 1.24, 13.53], [2.51, 1.36, 13.53], [0.01, 3.97, 14.0], [2.53, 3.85, 14.0], [1.23, 2.42, 14.92], [3.75, 0.18, 14.92], [1.86, 0.64, 15.85], [4.37, 1.96, 15.85], [4.37, 4.57, 16.67], [1.86, 3.25, 16.67], [3.75, 2.79, 17.6], [1.23, 5.03, 17.6], [2.53, 1.24, 18.52], [0.01, 1.36, 18.52], [2.51, 3.97, 18.99], [5.02, 3.85, 18.99], [1.29, 2.42, 19.9], [3.81, 0.18, 19.9], [0.65, 0.65, 20.84], [3.17, 1.96, 20.84], [3.17, 4.56, 21.66], [0.65, 3.26, 21.66], [3.8, 2.79, 22.59], [1.29, 5.03, 22.59], [5.04, 1.25, 23.49], [2.52, 1.35, 23.49], [0.01, 4.0, 24.0], [2.52, 3.83, 24.0], [1.21, 2.39, 24.88], [3.73, 0.21, 24.89], [1.77, 0.55, 25.7], [4.28, 2.06, 25.7], [0.97, 2.04, 44.36], [3.49, 0.57, 44.36], [4.2, 2.27, 44.54], [1.68, 0.34, 44.54], [3.62, 3.06, 42.97], [1.1, 4.77, 42.97], [1.75, 3.04, 42.94], [4.26, 4.78, 42.94], [1.09, 2.19, 41.32], [3.61, 0.42, 41.32], [4.18, 2.25, 41.35], [1.67, 0.36, 41.35], [3.61, 3.04, 39.74], [1.09, 4.79, 39.74], [1.74, 3.05, 39.74], [4.26, 4.78, 39.74], [1.09, 2.2, 38.14], [3.61, 0.42, 38.15], [4.19, 2.24, 38.15], [1.67, 0.37, 38.14], [3.62, 3.04, 36.54], [1.1, 4.79, 36.54], [1.75, 3.05, 36.54], [4.26, 4.78, 36.54], [1.09, 2.2, 34.94], [3.61, 0.42, 34.94], [4.19, 2.24, 34.94], [1.67, 0.37, 34.94], [3.62, 3.04, 33.34], [1.1, 4.79, 33.34], [1.75, 3.05, 33.34], [4.26, 4.78, 33.34], [1.1, 2.2, 31.74], [3.61, 0.41, 31.74], [4.19, 2.24, 31.75], [1.68, 0.37, 31.75], [3.62, 3.03, 30.16], [1.1, 4.79, 30.16], [1.74, 3.05, 30.14], [4.26, 4.77, 30.14], [1.1, 2.21, 28.51], [3.62, 0.4, 28.51], [4.2, 2.22, 28.59], [1.68, 0.39, 28.59], [3.62, 3.01, 27.02], [1.1, 4.81, 27.02], [1.75, 3.09, 26.88], [4.27, 4.74, 26.88]], "relaxed_positions_A": [[4.57, 4.41, 6.66], [2.06, 3.42, 6.66], [3.69, 2.94, 7.66], [1.17, 4.88, 7.66], [2.49, 1.2, 8.47], [5.0, 1.41, 8.47], [2.56, 3.92, 9.08], [0.04, 3.9, 9.09], [1.27, 2.38, 9.92], [3.79, 0.23, 9.92], [0.63, 0.66, 10.86], [3.15, 1.95, 10.86], [3.17, 4.57, 11.68], [0.65, 3.25, 11.68], [3.81, 2.79, 12.62], [1.29, 5.03, 12.62], [5.02, 1.24, 13.53], [2.51, 1.36, 13.53], [0.01, 3.97, 14.0], [2.53, 3.85, 14.0], [1.23, 2.42, 14.92], [3.75, 0.18, 14.92], [1.86, 0.64, 15.85], [4.37, 1.96, 15.85], [4.37, 4.57, 16.67], [1.86, 3.25, 16.67], [3.75, 2.79, 17.6], [1.23, 5.03, 17.6], [2.53, 1.24, 18.52], [0.01, 1.36, 18.52], [2.51, 3.97, 18.99], [5.02, 3.85, 18.99], [1.29, 2.42, 19.9], [3.81, 0.18, 19.9], [0.66, 0.64, 20.83], [3.18, 1.96, 20.83], [3.18, 4.57, 21.66], [0.66, 3.25, 21.66], [3.81, 2.79, 22.59], [1.29, 5.03, 22.59], [5.03, 1.25, 23.47], [2.51, 1.36, 23.47], [0.02, 4.0, 23.99], [2.53, 3.82, 24.0], [1.22, 2.4, 24.88], [3.73, 0.21, 24.88], [1.76, 0.55, 25.69], [4.28, 2.06, 25.69], [0.96, 2.04, 44.37], [3.48, 0.57, 44.37], [4.2, 2.27, 44.55], [1.68, 0.34, 44.55], [3.62, 3.06, 42.98], [1.1, 4.76, 42.98], [1.75, 3.04, 42.95], [4.26, 4.78, 42.95], [1.09, 2.19, 41.33], [3.6, 0.42, 41.33], [4.18, 2.25, 41.36], [1.66, 0.36, 41.36], [3.61, 3.04, 39.75], [1.09, 4.79, 39.75], [1.74, 3.05, 39.75], [4.26, 4.78, 39.75], [1.09, 2.2, 38.15], [3.6, 0.41, 38.15], [4.18, 2.24, 38.15], [1.67, 0.37, 38.15], [3.62, 3.04, 36.55], [1.1, 4.79, 36.55], [1.74, 3.04, 36.55], [4.26, 4.78, 36.55], [1.09, 2.2, 34.95], [3.6, 0.41, 34.95], [4.18, 2.24, 34.95], [1.67, 0.37, 34.95], [3.62, 3.04, 33.35], [1.1, 4.79, 33.35], [1.74, 3.04, 33.35], [4.26, 4.78, 33.35], [1.09, 2.2, 31.74], [3.61, 0.41, 31.74], [4.19, 2.24, 31.76], [1.67, 0.37, 31.76], [3.62, 3.03, 30.16], [1.1, 4.79, 30.16], [1.74, 3.05, 30.13], [4.26, 4.77, 30.13], [1.1, 2.21, 28.51], [3.62, 0.39, 28.51], [4.2, 2.22, 28.58], [1.68, 0.39, 28.58], [3.62, 3.01, 27.01], [1.1, 4.82, 27.01], [1.75, 3.08, 26.87], [4.27, 4.74, 26.87]], "largest_force_eV_per_A": 0.052}, "run_times": ["structure search with the learned potential PET-MAD and D3 (96 atoms): 203 s on 16 vCPUs (AMD EPYC).", "r²SCAN+rVV10 potentials and edges of a bulk crystal in our DFT code, 2 runs (8 to 24 atoms): 5 to 12 s each on 16 vCPUs (AMD EPYC, Intel Xeon).", "HSE06 band edges of a bulk crystal in our DFT code (24 atoms): 25 s on 60 vCPUs (AMD EPYC).", "HSE06 band edges of a bulk crystal in our DFT code (8 atoms): 7 s on 16 vCPUs (AMD EPYC).", "r²SCAN+rVV10 relaxation of a slab in our DFT code, 5 runs (48 to 96 atoms): 39 to 216 s each on 16 vCPUs (AMD EPYC).", "r²SCAN+rVV10 single point of a slab in our DFT code, 5 runs (48 to 96 atoms): 18 to 89 s each on 16 vCPUs (AMD EPYC)."]}